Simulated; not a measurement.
{"material": "Fm-3m ZrO₂(111) on Cmc2₁ Ag₂GeS₃(100)", "family": "junctions of semiconductors and insulators", "design": {"substrate": "Ag2GeS3", "film": "ZrO2 Fm-3m", "fit": 1}, "method": "One abrupt interface between two stoichiometric slabs in vacuum, at 0 K, with the film strained to the substrate. Indices are on the axes of each space group's standard setting. Each crystal was relaxed beforehand in r²SCAN+rVV10 in VASP. The learned potential PET-MAD ranked its faces and endings, and with D3 chose the arrangement, and but for magnetic metals and some other magnets set the film's thinning and inner displacements and each slab's far face, which DFT holds as they are. r²SCAN+rVV10 in our DFT code (PAW, 480 eV, dipole correction) relaxed up to 6 Å on each side of the interface, and the same atoms of each slab alone, for up to three pairs of endings. The values are those of the pair with the highest work of separation less the cost of its two cuts, which is the potential's less what the bare slabs gain in DFT. Band edges are those of the unstrained bulk crystals in HSE06, plus any spin–orbit shift from r²SCAN in VASP, lined up by the atoms' potentials in each slab's middle, and followed to the interface along any field there.", "check_against_measurements": {"summary": "The valence offsets were compared with published measurements on 103 pairs, whatever face was measured, and the conduction offsets on 40, many of them derived from measured gaps. They were 0.91 and 0.93 eV off (root mean square). Half of the valence offsets were within 0.38 eV, but 19 missed by over 1 eV, and the worst by 3.9 eV. Sorted afterwards, those with a face that is said to be made neutral by a partly filled plane, or with a warning of a field, did no better than predicting no change, and those with a gap of over 6 eV were about 1.2 eV off. The work and the dipole are unchecked. About a fifth of the library was added after this comparison: most of its magnets, ordered alloys and semimetals, every crystal of over 24 atoms, and those with Pr, Nd or a noble gas.", "properties": {"valence offset": {"bar": "missed, with a mean error in a change of 0.92 eV, against a bar of 0.35 and 1.76 for predicting no change", "least_change_taken_as_resolved": "0.95 eV"}, "conduction offset": {"bar": "missed, with a mean error in a change of 0.70 eV, against a bar of 0.35 and 1.42 for predicting no change", "least_change_taken_as_resolved": "0.95 eV"}}}, "known_limit": "Our DFT code often warns that a k-mesh, which is shifted off Γ, lacks the crystal's symmetry. For 107 bulk crystals with that warning, the HSE06 gaps were within 0.1 eV of VASP's. Its effect on the slabs is untested.", "warnings": ["Nothing tests how far the two crystals would react in time, or whether this interface could be grown. Other faces, endings or oxygen contents can give very different values."], "substrate": {"formula": "Ag2GeS3", "space_group": "Cmc2_1", "lattice_lengths_A": [11.71, 6.995, 6.43], "face": "(100)", "cells_in_the_ending": 1, "outer_planes_before_relaxing": "Ag₂S₂, Ge₂S₂ at 1.8 Å", "on_the_relaxed_bare_face": "each element's outermost atom lies at a depth of 0.0 Å for S, 0.7 Å for Ag and 1.9 Å for Ge", "hse06_gap_eV": 1.62, "r2scan_rvv10_gap_without_spin_orbit_coupling_eV": 0.92, "spin_orbit_coupling_included": true, "bare_ionisation_energy_eV": 6.19, "bare_electron_affinity_eV": 4.57}, "film": {"formula": "ZrO2", "space_group": "Fm-3m", "lattice_lengths_A": [5.081, 5.081, 5.081], "face": "(111)", "cells_in_the_ending": 1, "outer_planes_before_relaxing": "O, Zr at 0.7 Å, O at 1.5 Å, O at 2.9 Å", "on_the_relaxed_bare_face": "each element's outermost atom lies at a depth of 0.0 Å for O and 0.8 Å for Zr", "note": "The lattice lengths are the unstrained crystal's, and the bare levels the strained film's.", "hse06_gap_eV": 5.0, "r2scan_rvv10_gap_without_spin_orbit_coupling_eV": 3.89, "spin_orbit_coupling_included": true, "bare_ionisation_energy_eV": 7.97, "bare_electron_affinity_eV": 2.97}, "fit": "4 cells of ZrO₂(111) on 1 of Ag₂GeS₃(100), with [1-21] along [001], in 45.0 Å² and 132 atoms; the film is strained by +3.3% and −2.6% in the plane and −0.1% along its normal", "values": {"valence_offset_eV": -1.97, "conduction_offset_eV": 1.4, "work_of_separation_J_per_m2": 0.4, "shortest_distance_across_A": 2.38, "interface_dipole_eV": -0.2, "alignment": "straddling (type I), with the lower conduction edge in Ag₂GeS₃ and the higher valence edge in Ag₂GeS₃"}, "standard_errors": {}, "definitions": {"valence_offset_eV": "The film's valence edge less the substrate's.", "conduction_offset_eV": "The film's conduction edge less the substrate's.", "work_of_separation_J_per_m2": "The energy to part the interface into two relaxed slabs, with the film still strained.", "shortest_distance_across_A": "The shortest distance between an atom of the substrate and one of the film.", "interface_dipole_eV": "How far joining raises the film's levels against the substrate's, from where a common vacuum level puts them."}, "search": ["the learned potential PET-MAD, with D3's dispersion, relaxed 32 placings, and has a work of separation of 0.42 J/m² for this one", "Ag₂GeS₃ ends, before relaxing and in one cell of its face, in Ag₂S₂, Ge₂S₂ at 1.8 Å", "ZrO₂ ends, before relaxing and in one cell of its face, in O, Zr at 0.7 Å, O at 1.5 Å, O at 2.9 Å"], "other_endings": [], "bonding": "shortest distance across 2.38 Å (O–Ag, the film's atom first); contacts within 1.17 times their covalent radii and 0.7 Å of both atoms' shortest: O–Ag 2.2 per nm² at 2.38 Å, Zr–S 2.2 per nm² at 3.16 Å", "structure": {"cell_A": [[6.43, 0.0, 0.0], [0.0, 6.995, 0.0], [0.0, 0.0, 56.0]], "symbols": "S S Ag Ag Ge Ge S S Ag Ag S S S S Ag Ag Ge Ge S S Ag Ag S S S S Ag Ag Ge Ge S S Ag Ag S S S S Ag Ag Ge Ge S S Ag Ag S S O Zr O O Zr O O Zr O O Zr O O Zr O O Zr O O Zr O O Zr O O Zr O O Zr O O Zr O O Zr O O Zr O O Zr O O Zr O O Zr O O Zr O O Zr O O Zr O O Zr O O Zr O O Zr O O Zr O O Zr O O Zr O O Zr O O Zr O O Zr O", "substrate_atoms": 48, "positions_from_the_learned_potential_A": [[0.73, 2.04, 6.62], [3.94, 4.96, 6.61], [3.02, 2.77, 7.27], [6.22, 4.23, 7.26], [3.42, 5.89, 8.5], [0.21, 1.11, 8.5], [1.1, 6.01, 8.56], [4.32, 0.99, 8.57], [0.01, 4.48, 10.35], [3.22, 2.52, 10.35], [3.96, 4.89, 10.36], [0.74, 2.11, 10.37], [0.72, 5.64, 12.53], [3.93, 1.36, 12.53], [3.21, 5.96, 12.58], [6.42, 1.04, 12.58], [3.4, 2.38, 14.38], [0.18, 4.62, 14.38], [1.06, 2.51, 14.38], [4.28, 4.49, 14.38], [6.42, 1.04, 16.18], [3.21, 5.96, 16.18], [3.93, 1.36, 16.23], [0.72, 5.64, 16.23], [0.72, 2.14, 18.39], [3.93, 4.86, 18.39], [3.21, 2.46, 18.43], [6.42, 4.53, 18.43], [3.4, 5.87, 20.23], [0.18, 1.12, 20.23], [1.06, 6.01, 20.23], [4.28, 0.99, 20.23], [6.42, 4.53, 22.04], [3.21, 2.46, 22.04], [3.93, 4.86, 22.08], [0.72, 2.14, 22.08], [0.78, 5.57, 24.27], [3.99, 1.36, 24.21], [3.25, 5.98, 24.32], [0.05, 0.94, 24.27], [3.46, 2.35, 26.07], [0.22, 4.56, 26.12], [1.14, 2.47, 26.06], [4.33, 4.46, 26.08], [6.37, 0.76, 27.44], [3.26, 6.03, 27.74], [4.05, 1.41, 27.92], [0.79, 5.53, 27.97], [4.25, 5.42, 49.39], [0.2, 5.42, 48.56], [5.4, 0.17, 47.82], [0.14, 5.42, 46.41], [5.49, 0.17, 45.67], [4.43, 5.42, 44.94], [5.57, 0.18, 43.48], [4.49, 5.42, 42.74], [0.19, 5.42, 42.01], [4.5, 5.42, 40.55], [0.2, 5.42, 39.81], [5.55, 0.18, 39.08], [0.22, 5.42, 37.61], [5.56, 0.18, 36.88], [4.48, 5.42, 36.15], [5.6, 0.23, 34.65], [4.56, 5.42, 34.01], [0.24, 5.42, 33.32], [4.67, 5.45, 31.9], [0.08, 5.41, 31.07], [5.73, 0.24, 30.27], [4.25, 1.92, 49.39], [0.2, 1.92, 48.56], [5.4, 3.67, 47.82], [0.14, 1.92, 46.41], [5.49, 3.67, 45.67], [4.43, 1.92, 44.94], [5.57, 3.67, 43.48], [4.49, 1.92, 42.74], [0.19, 1.92, 42.01], [4.5, 1.92, 40.55], [0.2, 1.92, 39.81], [5.55, 3.67, 39.08], [0.22, 1.92, 37.61], [5.56, 3.67, 36.88], [4.48, 1.92, 36.15], [5.6, 3.62, 34.65], [4.45, 1.92, 33.98], [0.46, 1.92, 33.09], [4.63, 1.89, 31.85], [0.29, 1.93, 31.04], [5.67, 3.6, 30.3], [1.03, 0.17, 49.39], [3.42, 0.17, 48.56], [2.19, 1.92, 47.82], [3.36, 0.17, 46.41], [2.27, 1.92, 45.67], [1.21, 0.17, 44.94], [2.36, 1.92, 43.48], [1.27, 0.18, 42.74], [3.41, 0.18, 42.01], [1.29, 0.18, 40.55], [3.42, 0.18, 39.81], [2.33, 1.92, 39.08], [3.43, 0.18, 37.61], [2.35, 1.92, 36.88], [1.26, 0.18, 36.15], [2.43, 1.93, 34.71], [1.35, 0.14, 33.93], [3.41, 0.17, 33.22], [1.45, 6.93, 31.69], [3.48, 0.18, 31.07], [2.41, 1.94, 30.42], [1.03, 3.67, 49.39], [3.42, 3.67, 48.56], [2.19, 5.42, 47.82], [3.36, 3.67, 46.41], [2.27, 5.42, 45.67], [1.21, 3.67, 44.94], [2.36, 5.42, 43.48], [1.27, 3.67, 42.74], [3.41, 3.67, 42.01], [1.29, 3.67, 40.55], [3.42, 3.67, 39.81], [2.33, 5.42, 39.08], [3.43, 3.67, 37.61], [2.35, 5.42, 36.88], [1.26, 3.67, 36.15], [2.43, 5.41, 34.7], [1.36, 3.7, 33.92], [3.43, 3.68, 33.19], [1.44, 3.91, 31.69], [3.51, 3.66, 31.05], [3.1, 5.41, 30.01]], "relaxed_positions_A": [[0.73, 2.04, 6.62], [3.94, 4.96, 6.61], [3.02, 2.77, 7.27], [6.22, 4.23, 7.26], [3.42, 5.89, 8.5], [0.21, 1.11, 8.5], [1.1, 6.01, 8.56], [4.32, 0.99, 8.57], [0.01, 4.48, 10.35], [3.22, 2.52, 10.35], [3.96, 4.89, 10.36], [0.74, 2.11, 10.37], [0.72, 5.64, 12.53], [3.93, 1.36, 12.53], [3.21, 5.96, 12.58], [6.42, 1.04, 12.58], [3.4, 2.38, 14.38], [0.18, 4.62, 14.38], [1.06, 2.51, 14.38], [4.28, 4.49, 14.38], [6.42, 1.04, 16.18], [3.21, 5.96, 16.18], [3.93, 1.36, 16.23], [0.72, 5.64, 16.23], [0.72, 2.14, 18.39], [3.93, 4.86, 18.39], [3.21, 2.46, 18.43], [6.42, 4.53, 18.43], [3.4, 5.87, 20.23], [0.18, 1.12, 20.23], [1.06, 6.01, 20.23], [4.28, 0.99, 20.23], [6.42, 4.53, 22.04], [3.21, 2.46, 22.04], [3.93, 4.86, 22.08], [0.72, 2.14, 22.08], [0.77, 5.56, 24.29], [3.98, 1.34, 24.2], [3.24, 5.96, 24.31], [0.05, 0.95, 24.25], [3.47, 2.33, 26.07], [0.22, 4.53, 26.14], [1.14, 2.44, 26.06], [4.33, 4.44, 26.06], [6.36, 0.7, 27.37], [3.28, 6.02, 27.72], [4.07, 1.4, 27.91], [0.8, 5.49, 27.99], [4.22, 5.43, 49.39], [0.18, 5.43, 48.56], [5.37, 0.18, 47.83], [0.11, 5.43, 46.41], [5.46, 0.18, 45.67], [4.4, 5.43, 44.94], [5.54, 0.18, 43.48], [4.46, 5.43, 42.74], [0.16, 5.43, 42.01], [4.47, 5.43, 40.55], [0.17, 5.43, 39.81], [5.52, 0.18, 39.08], [0.19, 5.43, 37.61], [5.53, 0.18, 36.88], [4.45, 5.43, 36.15], [5.58, 0.24, 34.65], [4.54, 5.43, 34.0], [0.22, 5.43, 33.31], [4.64, 5.45, 31.9], [0.06, 5.42, 31.07], [5.71, 0.25, 30.27], [4.22, 1.93, 49.39], [0.18, 1.93, 48.56], [5.37, 3.68, 47.83], [0.11, 1.93, 46.41], [5.46, 3.68, 45.67], [4.4, 1.93, 44.94], [5.54, 3.68, 43.48], [4.46, 1.93, 42.74], [0.16, 1.93, 42.01], [4.47, 1.93, 40.55], [0.17, 1.93, 39.81], [5.52, 3.68, 39.08], [0.19, 1.93, 37.61], [5.53, 3.68, 36.88], [4.45, 1.93, 36.15], [5.58, 3.63, 34.65], [4.44, 1.93, 33.97], [0.42, 1.93, 33.09], [4.62, 1.91, 31.84], [0.28, 1.94, 31.03], [5.65, 3.62, 30.31], [1.0, 0.18, 49.39], [3.39, 0.18, 48.56], [2.16, 1.93, 47.83], [3.33, 0.18, 46.41], [2.24, 1.93, 45.67], [1.18, 0.18, 44.94], [2.33, 1.93, 43.48], [1.24, 0.18, 42.74], [3.38, 0.18, 42.01], [1.26, 0.18, 40.55], [3.39, 0.18, 39.81], [2.3, 1.93, 39.08], [3.4, 0.18, 37.61], [2.32, 1.93, 36.88], [1.23, 0.18, 36.15], [2.41, 1.94, 34.71], [1.33, 0.16, 33.91], [3.39, 0.18, 33.22], [1.43, 6.94, 31.69], [3.47, 0.19, 31.07], [2.4, 1.95, 30.42], [1.0, 3.68, 49.39], [3.39, 3.68, 48.56], [2.16, 5.43, 47.83], [3.33, 3.68, 46.41], [2.24, 5.43, 45.67], [1.18, 3.68, 44.94], [2.33, 5.43, 43.48], [1.24, 3.68, 42.74], [3.38, 3.68, 42.01], [1.26, 3.68, 40.55], [3.39, 3.68, 39.81], [2.3, 5.43, 39.08], [3.4, 3.68, 37.61], [2.32, 5.43, 36.88], [1.23, 3.68, 36.15], [2.41, 5.42, 34.7], [1.33, 3.71, 33.91], [3.41, 3.68, 33.19], [1.41, 3.92, 31.69], [3.49, 3.67, 31.05], [3.07, 5.43, 30.02]], "largest_force_eV_per_A": 0.078}, "run_times": ["structure search with the learned potential PET-MAD and D3 (132 atoms): 477 s on 16 vCPUs (AMD EPYC).", "r²SCAN+rVV10 potentials and edges of a bulk crystal in our DFT code, 2 runs (3 to 12 atoms): 3 to 7 s each on 16 vCPUs (AMD EPYC).", "HSE06 band edges of a bulk crystal in our DFT code, 2 runs (3 to 12 atoms): 7 to 14 s each on 16 vCPUs (AMD EPYC, Intel Xeon).", "r²SCAN+rVV10 relaxation of a slab in our DFT code, 3 runs (48 to 132 atoms): 46 to 482 s each on 16 vCPUs (AMD EPYC, Intel Xeon).", "r²SCAN+rVV10 single point of a slab in our DFT code, 3 runs (48 to 132 atoms): 25 to 168 s each on 16 vCPUs (AMD EPYC)."]}